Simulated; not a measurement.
{"series": "Paramagnetic pairs with Y on a site of Zr in Hf₀.₅Zr₀.₅O₂ in hafnia's polar orthorhombic form, with Hf and Zr in alternate (001) planes, at the charge +1", "what_changes": "its partner (a small v is a vacancy)", "about": "These values are gathered from the members' own records, and the series may have further members that aren't given here. A pair of members is compared in the methods that have both. The methods disagree on it if two put it in opposite orders, each by more than any stated margin, and it's otherwise too close to tell if one is within that margin. Signs are counted likewise. A percentage is null where the mean size is within the margin. Agreement between methods doesn't show that they're right.", "quantities": [{"quantity": "the principal hyperfine coupling of ¹⁷⁷Hf, for the shell and along the axis where it's largest in HSE06, in MHz", "methods_and_checks": ["These are calculated by DFT in VASP, in HSE06, a dielectric-dependent PBE0, r²SCAN and PBEsol, all at HSE06's static structure, with no spin–orbit coupling. Even in the hybrids, a small isotropic part can be off by tens of per cent or more for that reason, as each record's tests on radicals show. Each cell has one k-point. For the same spin density a coupling goes as 1/S. Against measured couplings, HSE06's median error in size was 7% for nuclei other than transition-metal guests' own, which passed our check, and 39% for those, which missed it: d³ and d⁵ ions were too small, and the d⁷ and d⁸ ions of Co, Ni and Cu too large."], "members": [{"member": "F_O, S = 1/2", "note": "on site 1 of O's 4 kinds (1 Hf and 2 Zr at a mean 2.11 Å in the crystal); a small coupling of Zr is rough; perhaps not the lowest state", "HSE06": -21.8, "DD-PBE0": -20.9, "r²SCAN": -20.3, "PBEsol": -15.8}, {"member": "H_i, S = 1/2", "note": "a small coupling of Zr is rough; perhaps not the lowest state", "HSE06": -23.5, "DD-PBE0": -22.4, "r²SCAN": -21.7, "PBEsol": -17.2}, {"member": "N_O, S = 1/2", "note": "on site 2 of O's 4 kinds (2 Hf and 1 Zr at a mean 2.11 Å in the crystal); a small coupling of Zr is rough", "HSE06": 15.0, "DD-PBE0": 15.6, "r²SCAN": 12.6, "PBEsol": 17.2}, {"member": "Ta_Hf, S = 1/2", "note": "a small coupling of Zr is rough; perhaps not the lowest state", "HSE06": -21.9, "DD-PBE0": -21.0, "r²SCAN": -20.3, "PBEsol": -15.9}], "agreement": {"margin": 1.0, "all methods": {"on_each_member's_sign": {"agree": 4, "disagree": 0}, "on_each_pair's_order": {"agree": 5, "disagree": 0, "too_close_to_tell": 1}}, "DD-PBE0 against HSE06": {"on_each_member's_sign": {"agree": 4, "disagree": 0}, "on_each_pair's_order": {"agree": 5, "disagree": 0, "too_close_to_tell": 1}, "mean_difference": 0.875, "mean_absolute_difference_as_percent_of_the_mean_size": 4.3, "mean_absolute_difference_in_changes_between_members_as_percent_of_their_mean_size": 1.3}, "r²SCAN against HSE06": {"on_each_member's_sign": {"agree": 4, "disagree": 0}, "on_each_pair's_order": {"agree": 5, "disagree": 0, "too_close_to_tell": 1}, "mean_difference": 0.625, "mean_absolute_difference_as_percent_of_the_mean_size": 8.9, "mean_absolute_difference_in_changes_between_members_as_percent_of_their_mean_size": 11.0}, "PBEsol against HSE06": {"on_each_member's_sign": {"agree": 4, "disagree": 0}, "on_each_pair's_order": {"agree": 5, "disagree": 0, "too_close_to_tell": 1}, "mean_difference": 5.12, "mean_absolute_difference_as_percent_of_the_mean_size": 24.9, "mean_absolute_difference_in_changes_between_members_as_percent_of_their_mean_size": 10.6}}}, {"quantity": "the principal hyperfine coupling of ¹⁷O, for the shell and along the axis where it's largest in HSE06, in MHz", "methods_and_checks": ["These are calculated by DFT in VASP, in HSE06, a dielectric-dependent PBE0, r²SCAN and PBEsol, all at HSE06's static structure, with no spin–orbit coupling. Even in the hybrids, a small isotropic part can be off by tens of per cent or more for that reason, as each record's tests on radicals show. Each cell has one k-point. For the same spin density a coupling goes as 1/S. Against measured couplings, HSE06's median error in size was 7% for nuclei other than transition-metal guests' own, which passed our check, and 39% for those, which missed it: d³ and d⁵ ions were too small, and the d⁷ and d⁸ ions of Co, Ni and Cu too large."], "members": [{"member": "F_O, S = 1/2", "note": "on site 1 of O's 4 kinds (1 Hf and 2 Zr at a mean 2.11 Å in the crystal); a small coupling of Zr is rough; perhaps not the lowest state", "HSE06": -259.0, "DD-PBE0": -245.0, "r²SCAN": -260.0, "PBEsol": -168.0}, {"member": "H_i, S = 1/2", "note": "a small coupling of Zr is rough; perhaps not the lowest state", "HSE06": -242.0, "DD-PBE0": -230.0, "r²SCAN": -245.0, "PBEsol": -165.0}, {"member": "N_O, S = 1/2", "note": "on site 2 of O's 4 kinds (2 Hf and 1 Zr at a mean 2.11 Å in the crystal); a small coupling of Zr is rough", "HSE06": -103.0, "DD-PBE0": -101.0, "r²SCAN": -112.0, "PBEsol": -89.8}, {"member": "Ta_Hf, S = 1/2", "note": "a small coupling of Zr is rough; perhaps not the lowest state", "HSE06": -258.0, "DD-PBE0": -245.0, "r²SCAN": -259.0, "PBEsol": -168.0}], "agreement": {"margin": 1.0, "all methods": {"on_each_member's_sign": {"agree": 4, "disagree": 0}, "on_each_pair's_order": {"agree": 5, "disagree": 0, "too_close_to_tell": 1}}, "DD-PBE0 against HSE06": {"on_each_member's_sign": {"agree": 4, "disagree": 0}, "on_each_pair's_order": {"agree": 5, "disagree": 0, "too_close_to_tell": 1}, "mean_difference": 10.2, "mean_absolute_difference_as_percent_of_the_mean_size": 4.8, "mean_absolute_difference_in_changes_between_members_as_percent_of_their_mean_size": 7.6}, "r²SCAN against HSE06": {"on_each_member's_sign": {"agree": 4, "disagree": 0}, "on_each_pair's_order": {"agree": 5, "disagree": 0, "too_close_to_tell": 1}, "mean_difference": -3.5, "mean_absolute_difference_as_percent_of_the_mean_size": 1.6, "mean_absolute_difference_in_changes_between_members_as_percent_of_their_mean_size": 5.4}, "PBEsol against HSE06": {"on_each_member's_sign": {"agree": 4, "disagree": 0}, "on_each_pair's_order": {"agree": 5, "disagree": 0, "too_close_to_tell": 1}, "mean_difference": 67.8, "mean_absolute_difference_as_percent_of_the_mean_size": 31.5, "mean_absolute_difference_in_changes_between_members_as_percent_of_their_mean_size": 50.9}}}, {"quantity": "the principal hyperfine coupling of ⁹¹Zr, for the shell and along the axis where it's largest in HSE06, in MHz", "methods_and_checks": ["These are calculated by DFT in VASP, in HSE06, a dielectric-dependent PBE0, r²SCAN and PBEsol, all at HSE06's static structure, with no spin–orbit coupling. Even in the hybrids, a small isotropic part can be off by tens of per cent or more for that reason, as each record's tests on radicals show. Each cell has one k-point. For the same spin density a coupling goes as 1/S. Against measured couplings, HSE06's median error in size was 7% for nuclei other than transition-metal guests' own, which passed our check, and 39% for those, which missed it: d³ and d⁵ ions were too small, and the d⁷ and d⁸ ions of Co, Ni and Cu too large."], "members": [{"member": "F_O, S = 1/2", "note": "on site 1 of O's 4 kinds (1 Hf and 2 Zr at a mean 2.11 Å in the crystal); a small coupling of Zr is rough; perhaps not the lowest state", "HSE06": 3.08, "DD-PBE0": 2.83, "r²SCAN": 2.68, "PBEsol": 2.6}, {"member": "H_i, S = 1/2", "note": "a small coupling of Zr is rough; perhaps not the lowest state", "HSE06": 3.36, "DD-PBE0": 3.05, "r²SCAN": 2.88, "PBEsol": 2.63}, {"member": "N_O, S = 1/2", "note": "on site 2 of O's 4 kinds (2 Hf and 1 Zr at a mean 2.11 Å in the crystal); a small coupling of Zr is rough", "HSE06": -8.46, "DD-PBE0": -8.75, "r²SCAN": -8.22, "PBEsol": -9.44}, {"member": "Ta_Hf, S = 1/2", "note": "a small coupling of Zr is rough; perhaps not the lowest state", "HSE06": 3.5, "DD-PBE0": 3.14, "r²SCAN": 3.1, "PBEsol": 3.24}], "agreement": {"margin": 1.0, "all methods": {"on_each_member's_sign": {"agree": 4, "disagree": 0}, "on_each_pair's_order": {"agree": 3, "disagree": 0, "too_close_to_tell": 3}}, "DD-PBE0 against HSE06": {"on_each_member's_sign": {"agree": 4, "disagree": 0}, "on_each_pair's_order": {"agree": 3, "disagree": 0, "too_close_to_tell": 3}, "mean_difference": -0.302, "mean_absolute_difference_as_percent_of_the_mean_size": 6.6, "mean_absolute_difference_in_changes_between_members_as_percent_of_their_mean_size": 1.0}, "r²SCAN against HSE06": {"on_each_member's_sign": {"agree": 4, "disagree": 0}, "on_each_pair's_order": {"agree": 3, "disagree": 0, "too_close_to_tell": 3}, "mean_difference": -0.26, "mean_absolute_difference_as_percent_of_the_mean_size": 8.3, "mean_absolute_difference_in_changes_between_members_as_percent_of_their_mean_size": 6.0}, "PBEsol against HSE06": {"on_each_member's_sign": {"agree": 4, "disagree": 0}, "on_each_pair's_order": {"agree": 3, "disagree": 0, "too_close_to_tell": 3}, "mean_difference": -0.612, "mean_absolute_difference_as_percent_of_the_mean_size": 13.3, "mean_absolute_difference_in_changes_between_members_as_percent_of_their_mean_size": 6.7}}}]}